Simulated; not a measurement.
{"material": "amorphous Si₅₁Al₃₄Y₁₅ oxide", "family": "silicate, aluminate and oxynitride glasses", "design": {"Al": 34, "Mg": 0, "Sr": 0, "La": 0, "Y": 15, "Sc": 0, "Ta": 0, "Ti": 0, "nitrogen": 0}, "nominal_atomic_percent": {"Si": 18.51, "Al": 12.34, "Y": 5.45, "O": 63.7}, "method": "One small cell of this glass, which a learned potential quenched from the melt. r²SCAN in the DFT code relaxed the atoms without spin, in a cell whose volume the potential had set, and HSE06 was run on the result. A gap lies between a cell's highest filled and lowest empty levels at Γ, so tail and defect states count. The formation energy is from the elements' crystals and O₂ and N₂ molecules, with no correction. The quench is many orders of magnitude faster than any real melt's, and the glass has no hydrogen or pores, so a deposited film may be denser or lighter. This composition may crystallise or unmix when it is really melted.", "check_against_measurements": "None of these values has been checked against measurements.", "atoms_in_the_cell": {"Al": 10, "O": 51, "Si": 15, "Y": 4}, "shows_crystalline_order": false, "formation_energy_ev_per_atom": -3.09, "r2scan_gap_ev": 4.35, "hse06_gap_ev": 5.476, "relaxation": {"converged": true, "steps": 13, "energy_change_ev": -0.207, "largest_force_left_ev_per_angstrom": 0.039}, "structure_from_the_learned_potential": {"cubic_cell_side_angstrom": 10.318, "positions_angstrom": {"Al": [[8.289, 1.659, 3.924], [1.148, 0.708, 5.13], [9.541, 1.688, 6.578], [2.001, 1.49, 8.159], [2.386, 8.712, 7.302], [9.291, 10.223, 1.608], [6.404, 9.888, 3.195], [7.443, 7.533, 5.248], [4.746, 9.883, 8.045], [1.1, 4.701, 1.279]], "O": [[6.297, 3.804, 0.522], [8.598, 3.071, 9.242], [8.398, 8.693, 6.173], [4.912, 3.007, 5.696], [5.845, 3.137, 8.315], [5.552, 9.261, 1.721], [8.426, 5.652, 7.324], [3.332, 0.504, 1.45], [8.945, 8.594, 1.142], [0.008, 3.449, 0.875], [5.303, 6.083, 4.053], [5.012, 3.364, 2.78], [5.02, 1.015, 6.859], [5.21, 5.975, 8.741], [0.782, 1.823, 9.314], [0.621, 5.121, 7.783], [2.424, 8.974, 3.052], [1.884, 5.509, 10.051], [3.287, 2.769, 8.094], [9.771, 1.211, 4.822], [2.169, 1.108, 3.828], [6.311, 7.067, 6.5], [9.933, 6.565, 9.864], [7.268, 1.685, 5.371], [0.396, 7.651, 4.087], [4.088, 5.669, 6.464], [7.623, 2.861, 2.807], [8.689, 0.593, 7.668], [6.603, 8.392, 3.966], [8.903, 1.109, 0.367], [5.945, 1.407, 1.294], [0.274, 5.55, 2.571], [1.693, 9.302, 5.654], [4.154, 8.201, 7.498], [10.256, 5.384, 5.265], [1.025, 1.421, 6.709], [8.061, 0.212, 2.905], [8.653, 8.537, 8.858], [4.952, 0.243, 9.684], [5.328, 0.645, 4.08], [7.452, 6.672, 0.241], [6.538, 9.685, 8.021], [2.719, 3.964, 1.557], [1.519, 7.56, 8.228], [0.644, 0.198, 1.897], [2.871, 10.246, 8.032], [4.518, 5.687, 1.559], [2.966, 7.252, 4.928], [3.128, 4.829, 3.976], [9.31, 3.349, 6.564], [8.317, 6.524, 3.947]], "Si": [[3.888, 4.526, 2.57], [8.732, 7.632, 10.201], [0.916, 6.239, 8.922], [4.694, 2.664, 7.289], [2.118, 0.186, 2.504], [5.674, 1.57, 5.325], [9.834, 2.394, 10.112], [3.937, 5.934, 4.859], [5.0, 6.742, 7.316], [9.69, 4.885, 6.714], [9.941, 6.203, 3.896], [4.834, 0.21, 0.97], [8.071, 9.361, 7.581], [6.3, 2.93, 1.893], [1.854, 8.234, 4.35]], "Y": [[7.356, 4.939, 9.05], [7.099, 1.422, 9.297], [4.007, 4.598, 9.959], [6.332, 6.91, 2.335]]}}, "structure_relaxed_by_dft": {"cubic_cell_side_angstrom": 10.318, "positions_angstrom": {"Al": [[8.287, 1.556, 3.952], [1.16, 0.675, 5.135], [9.439, 1.628, 6.513], [1.93, 1.47, 8.16], [2.358, 8.706, 7.298], [9.313, 10.242, 1.6], [6.386, 9.782, 3.201], [7.372, 7.461, 5.162], [4.726, 9.851, 8.091], [1.007, 4.67, 1.281]], "O": [[6.611, 4.299, 0.957], [8.513, 3.02, 9.162], [8.257, 8.711, 6.056], [5.034, 2.994, 5.822], [5.726, 3.191, 8.527], [5.507, 9.586, 1.709], [8.432, 5.562, 7.349], [3.299, 0.79, 1.447], [9.127, 8.634, 1.031], [10.154, 3.521, 0.809], [5.45, 5.828, 4.119], [4.93, 3.302, 2.752], [5.135, 1.026, 7.008], [5.158, 5.998, 8.734], [0.75, 1.848, 9.338], [0.623, 5.053, 7.832], [2.434, 9.118, 2.968], [1.837, 5.523, 10.079], [3.224, 2.736, 8.061], [9.779, 1.104, 4.788], [2.203, 1.2, 3.887], [6.272, 7.054, 6.479], [9.877, 6.499, 9.83], [7.401, 1.681, 5.51], [0.529, 7.625, 4.034], [4.007, 5.718, 6.435], [7.558, 2.797, 2.967], [8.619, 0.529, 7.637], [6.55, 8.187, 3.767], [8.855, 1.112, 0.352], [5.922, 1.748, 1.022], [0.268, 5.505, 2.606], [1.796, 9.256, 5.603], [4.125, 8.208, 7.482], [0.016, 5.445, 5.333], [0.94, 1.299, 6.735], [8.039, 0.151, 2.893], [8.733, 8.478, 8.725], [4.895, 0.326, 9.662], [5.474, 0.582, 4.253], [7.441, 6.814, 0.184], [6.511, 9.554, 8.089], [2.596, 3.87, 1.559], [1.493, 7.533, 8.205], [0.627, 0.392, 1.944], [2.85, 10.239, 8.034], [4.381, 5.617, 1.608], [3.2, 7.3, 4.648], [3.104, 4.799, 3.995], [9.422, 3.308, 6.485], [8.396, 6.477, 3.969]], "Si": [[3.759, 4.413, 2.568], [8.769, 7.675, 10.131], [0.88, 6.22, 8.912], [4.69, 2.656, 7.399], [2.125, 0.352, 2.514], [5.797, 1.555, 5.466], [9.75, 2.402, 10.074], [4.014, 5.886, 4.804], [4.963, 6.742, 7.293], [9.728, 4.844, 6.724], [10.022, 6.202, 3.938], [4.806, 0.483, 0.949], [8.023, 9.292, 7.521], [6.342, 3.065, 1.966], [1.985, 8.25, 4.244]], "Y": [[7.382, 4.985, 9.11], [7.083, 1.319, 9.235], [3.89, 4.691, 9.97], [6.493, 6.43, 2.318]]}}, "run_times": ["a learned potential's quench at 7 K/ps in LAMMPS, 4 melts to a run, 4 runs (397 to 402 atoms): 3,735 to 4,074 s each on 4 vCPUs (AMD EPYC).", "a learned potential's quench of 6 small cells in LAMMPS (80 atoms): 255 s on 4 vCPUs (AMD EPYC).", "r²SCAN relaxation, 6 runs (77 to 80 atoms): 42 to 76 s each on 16 vCPUs (AMD EPYC, Intel Xeon).", "r²SCAN single point, 6 runs (77 to 80 atoms): 9 to 19 s each on 16 vCPUs (AMD EPYC, Intel Xeon).", "HSE06 single point, 6 runs (77 to 80 atoms): 11 to 30 s each on 16 vCPUs (AMD EPYC, Intel Xeon)."]}